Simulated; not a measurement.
{"material": "P4/nmm SrTiN₂(001) on P2₁/m ZrS₃(001)", "family": "junctions of semiconductors and insulators", "design": {"substrate": "ZrS3", "film": "SrTiN2", "fit": 1}, "method": "One abrupt interface between two stoichiometric slabs in vacuum, at 0 K, with the film strained to the substrate. Indices are on the axes of each space group's standard setting. Each crystal was relaxed beforehand in r²SCAN+rVV10 in VASP. The learned potential PET-MAD ranked its faces and endings, and with D3 chose the arrangement, and but for magnetic metals and some other magnets set the film's thinning and inner displacements and each slab's far face, which DFT holds as they are. r²SCAN+rVV10 in our DFT code (PAW, 480 eV, dipole correction) relaxed up to 6 Å on each side of the interface, and the same atoms of each slab alone, for up to three pairs of endings. The values are those of the pair with the highest work of separation less the cost of its two cuts, which is the potential's less what the bare slabs gain in DFT. Band edges are those of the unstrained bulk crystals in HSE06, plus any spin–orbit shift from r²SCAN in VASP, lined up by the atoms' potentials in each slab's middle, and followed to the interface along any field there.", "check_against_measurements": {"summary": "The valence offsets were compared with published measurements on 103 pairs, whatever face was measured, and the conduction offsets on 40, many of them derived from measured gaps. They were 0.91 and 0.93 eV off (root mean square). Half of the valence offsets were within 0.38 eV, but 19 missed by over 1 eV, and the worst by 3.9 eV. Sorted afterwards, those with a face that is said to be made neutral by a partly filled plane, or with a warning of a field, did no better than predicting no change, and those with a gap of over 6 eV were about 1.2 eV off. The work and the dipole are unchecked. About a fifth of the library was added after this comparison: most of its magnets, ordered alloys and semimetals, every crystal of over 24 atoms, and those with Pr, Nd or a noble gas.", "properties": {"valence offset": {"bar": "missed, with a mean error in a change of 0.92 eV, against a bar of 0.35 and 1.76 for predicting no change", "least_change_taken_as_resolved": "0.95 eV"}, "conduction offset": {"bar": "missed, with a mean error in a change of 0.70 eV, against a bar of 0.35 and 1.42 for predicting no change", "least_change_taken_as_resolved": "0.95 eV"}}}, "warnings": ["Nothing tests how far the two crystals would react in time, or whether this interface could be grown. Other faces, endings or oxygen contents can give very different values."], "caution": "Some of these results are doubtful; see the notes after them.", "substrate": {"formula": "ZrS3", "space_group": "P2_1/m", "lattice_lengths_A": [5.143, 3.637, 9.022], "face": "(001)", "cells_in_the_ending": 1, "outer_planes_before_relaxing": "S₂, Zr at 1.6 Å, S at 2.5 Å", "on_the_relaxed_bare_face": "each element's outermost atom lies at a depth of 0.0 Å for S and 1.6 Å for Zr", "hse06_gap_eV": 1.97, "r2scan_rvv10_gap_without_spin_orbit_coupling_eV": 1.43, "spin_orbit_coupling_included": true, "bare_ionisation_energy_eV": 6.6, "bare_electron_affinity_eV": 4.64}, "film": {"formula": "SrTiN2", "space_group": "P4/nmm", "lattice_lengths_A": [3.877, 3.877, 7.692], "face": "(001)", "cells_in_the_ending": 1, "outer_planes_before_relaxing": "SrN, Ti at 1.9 Å, N₂ at 2.6 Å", "on_the_relaxed_bare_face": "each element's outermost atom lies at a depth of 0.0 Å for Sr, 0.1 Å for N and 1.9 Å for Ti", "note": "The lattice lengths are the unstrained crystal's, and the bare levels the strained film's.", "hse06_gap_eV": 1.92, "r2scan_rvv10_gap_without_spin_orbit_coupling_eV": 1.15, "spin_orbit_coupling_included": true, "bare_ionisation_energy_eV": 3.37, "bare_electron_affinity_eV": 1.45}, "fit": "6 cells of SrTiN₂(001) on 5 of ZrS₃(001), with [120] along [120], in 93.5 Å² and 264 atoms; the film is strained by +4.9% and −1.1% in the plane and −1.1% along its normal", "values": {"valence_offset_eV": 1.31, "conduction_offset_eV": 1.26, "work_of_separation_J_per_m2": 0.51, "shortest_distance_across_A": 3.2, "interface_dipole_eV": -1.92, "alignment": "staggered (type II), with the lower conduction edge in ZrS₃ and the higher valence edge in SrTiN₂"}, "standard_errors": {"valence_offset_eV": 0.2, "conduction_offset_eV": 0.2, "interface_dipole_eV": 0.2}, "definitions": {"valence_offset_eV": "The film's valence edge less the substrate's.", "conduction_offset_eV": "The film's conduction edge less the substrate's.", "work_of_separation_J_per_m2": "The energy to part the interface into two relaxed slabs, with the film still strained.", "shortest_distance_across_A": "The shortest distance between an atom of the substrate and one of the film.", "interface_dipole_eV": "How far joining raises the film's levels against the substrate's, from where a common vacuum level puts them.", "standard_errors": "Rough allowances for tied endings, a field in a slab, charge in r²SCAN's bands or a semimetal's gap on the k-mesh. They aren't statistical, and leave out the method's own error."}, "search": ["the learned potential PET-MAD, with D3's dispersion, relaxed 32 placings, and has a work of separation of 0.88 J/m² for this one", "ZrS₃ ends, before relaxing and in one cell of its face, in S₂, Zr at 1.6 Å, S at 2.5 Å", "SrTiN₂ ends, before relaxing and in one cell of its face, in SrN, Ti at 1.9 Å, N₂ at 2.6 Å"], "other_endings": [], "bonding": "shortest distance across 3.20 Å (Sr–S, the film's atom first); contacts within 1.17 times their covalent radii and 0.7 Å of both atoms' shortest: Sr–S 8.6 per nm² at 3.20–3.36 Å", "structure": {"cell_A": [[-7.273, 5.143, 0.0], [-3.637, -10.286, 0.0], [0.0, 0.0, 60.48]], "symbols": "S S Zr S S Zr S S S S Zr S S Zr S S S S Zr S S Zr S S S S Zr S S Zr S S S S Zr S S Zr S S S S Zr S S Zr S S S S Zr S S Zr S S S S Zr S S Zr S S S S Zr S S Zr S S S S Zr S S Zr S S S S Zr S S Zr S S S S Zr S S Zr S S S S Zr S S Zr S S S S Zr S S Zr S S S S Zr S S Zr S S Sr N Ti N N Ti N Sr Sr N Ti N N Ti N Sr Sr N Ti N N Ti N Sr Sr N Ti N N Ti N Sr Sr N Ti N N Ti N Sr Sr N Ti N N Ti N Sr Sr N Ti N N Ti N Sr Sr N Ti N N Ti N Sr Sr N Ti N N Ti N Sr Sr N Ti N N Ti N Sr Sr N Ti N N Ti N Sr Sr N Ti N N Ti N Sr Sr N Ti N N Ti N Sr Sr N Ti N N Ti N Sr Sr N Ti N N Ti N Sr Sr N Ti N N Ti N Sr Sr N Ti N N Ti N Sr Sr N Ti N N Ti N Sr", "substrate_atoms": 120, "positions_from_the_learned_potential_A": [[-6.36, -0.09, 6.58], [-6.37, -3.16, 6.58], [-4.55, -4.2, 8.15], [-4.55, -1.62, 9.06], [-6.37, -4.2, 10.02], [-6.36, -1.63, 10.93], [-4.55, -2.67, 12.49], [-4.55, -0.61, 12.51], [-6.36, -4.06, 15.53], [-6.36, -1.99, 15.55], [-4.55, -3.03, 17.11], [-4.55, -0.46, 18.0], [-6.36, -3.04, 18.98], [-6.36, -0.46, 19.87], [-4.55, -1.5, 21.43], [-4.55, -4.58, 21.45], [-6.36, -2.89, 24.47], [-6.36, -0.83, 24.49], [-4.55, -1.87, 26.05], [-4.54, -4.45, 26.97], [-6.36, -1.87, 27.93], [-6.36, -4.44, 28.79], [-4.53, -0.33, 30.42], [-4.56, -3.38, 30.36], [-10.0, -5.23, 6.58], [-6.37, 1.98, 6.58], [-4.55, 0.95, 8.15], [-8.18, -6.77, 9.06], [-6.37, 0.94, 10.02], [-6.36, 3.52, 10.93], [-4.55, 2.47, 12.49], [-8.18, -5.75, 12.51], [-6.36, 1.09, 15.53], [-6.36, 3.15, 15.55], [-4.55, 2.11, 17.11], [-8.18, -5.6, 18.0], [-6.36, 2.11, 18.98], [-10.0, -5.61, 19.87], [-8.18, -6.65, 21.43], [-4.55, 0.56, 21.45], [-6.36, 2.25, 24.47], [-6.36, 4.31, 24.49], [-8.18, -7.01, 26.05], [-4.54, 0.7, 26.98], [-6.37, 3.27, 27.94], [-6.37, 0.69, 28.8], [-8.17, -5.51, 30.36], [-4.55, 1.74, 30.42], [-2.73, -0.09, 6.58], [-2.73, -3.16, 6.58], [-8.18, 0.95, 8.15], [-0.91, -1.62, 9.06], [-2.73, -4.2, 10.02], [-2.73, -1.63, 10.93], [-8.18, 2.47, 12.49], [-0.91, -0.61, 12.51], [-2.73, -4.06, 15.53], [-2.73, -1.99, 15.55], [-8.18, 2.11, 17.11], [-0.91, -0.46, 18.0], [-2.73, -3.04, 18.98], [-2.73, -0.46, 19.87], [-0.91, -1.5, 21.43], [-8.18, 0.56, 21.45], [-2.73, -2.89, 24.47], [-2.73, -0.83, 24.49], [-0.91, -1.87, 26.05], [-8.18, 0.71, 26.98], [-2.72, -1.87, 27.94], [-2.73, -4.44, 28.8], [-0.91, -0.3, 30.46], [-8.17, 1.7, 30.46], [-6.36, -5.23, 6.58], [-6.37, -8.31, 6.58], [-4.55, -9.34, 8.15], [-4.55, -6.77, 9.06], [-2.73, 0.94, 10.02], [-6.36, -6.77, 10.93], [-4.55, -7.81, 12.49], [-4.55, -5.75, 12.51], [-2.73, 1.09, 15.53], [-6.36, -7.14, 15.55], [-4.55, -8.18, 17.11], [-4.55, -5.6, 18.0], [-6.36, -8.18, 18.98], [-6.36, -5.61, 19.87], [-4.55, -6.65, 21.43], [-0.91, 0.56, 21.45], [-6.36, -8.03, 24.47], [-6.36, -5.97, 24.49], [-4.55, -7.01, 26.05], [-4.54, -9.59, 26.98], [-6.36, -7.02, 27.93], [-2.72, 0.71, 28.8], [-4.54, -5.44, 30.46], [-4.53, -8.52, 30.4], [-2.73, -5.23, 6.58], [-10.01, -3.16, 6.58], [-8.18, -4.2, 8.15], [-8.18, -1.62, 9.06], [-10.0, -4.2, 10.02], [-2.73, -6.77, 10.93], [-8.18, -2.67, 12.49], [-8.18, -0.61, 12.51], [-10.0, -4.06, 15.53], [-2.73, -7.14, 15.55], [-8.18, -3.03, 17.11], [-8.18, -0.46, 18.0], [-10.0, -3.04, 18.98], [-2.73, -5.61, 19.87], [-8.18, -1.5, 21.43], [-8.18, -4.58, 21.45], [-10.0, -2.89, 24.47], [-2.73, -5.97, 24.49], [-8.18, -1.87, 26.05], [-8.18, -4.44, 26.97], [-2.72, -7.01, 27.94], [-9.99, -4.44, 28.8], [-8.19, -0.37, 30.4], [-8.18, -3.44, 30.46], [-8.14, -5.32, 53.9], [-5.42, 2.39, 53.78], [-5.42, 2.39, 51.97], [-7.24, -7.04, 51.41], [-6.34, 4.1, 51.24], [-8.15, -5.32, 50.68], [-8.15, -5.32, 48.86], [-5.42, 2.39, 48.77], [-8.15, -5.32, 46.28], [-5.42, 2.39, 46.2], [-5.42, 2.39, 44.38], [-7.24, -7.04, 43.8], [-6.33, 4.1, 43.66], [-8.15, -5.32, 43.07], [-8.15, -5.32, 41.25], [-5.42, 2.39, 41.17], [-8.15, -5.32, 38.68], [-5.42, 2.39, 38.59], [-5.42, 2.39, 36.76], [-7.24, -7.04, 36.24], [-6.34, 4.11, 36.08], [-8.15, -5.32, 35.5], [-8.15, -5.32, 33.72], [-5.44, 2.37, 33.38], [-6.33, -0.18, 53.9], [-7.24, -2.76, 53.78], [-7.24, -2.75, 51.97], [-5.43, -1.9, 51.41], [-8.15, -1.04, 51.24], [-6.33, -0.18, 50.68], [-6.33, -0.18, 48.86], [-7.24, -2.75, 48.77], [-6.33, -0.18, 46.28], [-7.24, -2.75, 46.2], [-7.24, -2.75, 44.38], [-5.42, -1.9, 43.8], [-8.15, -1.04, 43.66], [-6.33, -0.18, 43.07], [-6.33, -0.18, 41.25], [-7.24, -2.75, 41.17], [-6.33, -0.18, 38.68], [-7.24, -2.75, 38.59], [-7.24, -2.75, 36.76], [-5.43, -1.89, 36.24], [-8.15, -1.04, 36.07], [-6.33, -0.18, 35.49], [-6.33, -0.18, 33.71], [-7.19, -2.75, 33.38], [-0.87, -1.9, 53.9], [-1.78, -4.47, 53.78], [-1.78, -4.47, 51.97], [-7.24, 1.53, 51.41], [-2.7, -2.76, 51.24], [-0.88, -1.89, 50.68], [-0.88, -1.9, 48.86], [-1.79, -4.47, 48.77], [-0.88, -1.89, 46.28], [-1.79, -4.47, 46.2], [-1.79, -4.47, 44.38], [-7.24, 1.53, 43.8], [-2.7, -2.75, 43.66], [-0.88, -1.9, 43.07], [-0.88, -1.9, 41.25], [-1.79, -4.47, 41.17], [-0.88, -1.89, 38.68], [-1.79, -4.47, 38.59], [-1.79, -4.47, 36.76], [-7.24, 1.53, 36.24], [-2.7, -2.75, 36.08], [-0.87, -1.89, 35.49], [-0.87, -1.9, 33.71], [-1.79, -4.49, 33.38], [-2.69, 1.53, 53.9], [-3.6, -1.04, 53.78], [-3.6, -1.04, 51.97], [-1.79, -0.18, 51.41], [-4.52, 0.67, 51.24], [-2.7, 1.53, 50.68], [-2.7, 1.53, 48.86], [-3.61, -1.04, 48.77], [-2.7, 1.53, 46.28], [-3.61, -1.04, 46.2], [-3.61, -1.04, 44.38], [-1.79, -0.18, 43.8], [-4.52, 0.68, 43.66], [-2.7, 1.53, 43.07], [-2.7, 1.53, 41.25], [-3.61, -1.04, 41.17], [-2.7, 1.53, 38.68], [-3.61, -1.04, 38.59], [-3.61, -1.04, 36.76], [-1.79, -0.18, 36.24], [-4.52, 0.68, 36.09], [-2.7, 1.53, 35.49], [-2.7, 1.52, 33.71], [-3.56, -1.04, 33.37], [-2.69, -7.04, 53.9], [-3.6, -9.61, 53.78], [-3.6, -9.61, 51.97], [-9.06, -3.61, 51.41], [-4.52, -7.9, 51.24], [-2.7, -7.04, 50.68], [-2.7, -7.04, 48.86], [-3.61, -9.61, 48.77], [-2.7, -7.04, 46.28], [-3.61, -9.61, 46.2], [-3.61, -9.61, 44.38], [-9.06, -3.61, 43.8], [-4.52, -7.9, 43.66], [-2.7, -7.04, 43.07], [-2.7, -7.04, 41.25], [-3.61, -9.61, 41.17], [-2.7, -7.04, 38.68], [-3.61, -9.61, 38.59], [-3.61, -9.61, 36.76], [-9.06, -3.61, 36.24], [-4.52, -7.9, 36.08], [-2.7, -7.04, 35.49], [-2.71, -7.04, 33.7], [-3.58, -9.6, 33.37], [-4.51, -3.61, 53.9], [-5.42, -6.19, 53.78], [-5.42, -6.18, 51.97], [-3.61, -5.33, 51.41], [-6.34, -4.47, 51.24], [-4.52, -3.61, 50.68], [-4.51, -3.61, 48.86], [-5.42, -6.18, 48.77], [-4.51, -3.61, 46.28], [-5.42, -6.18, 46.2], [-5.42, -6.18, 44.38], [-3.61, -5.33, 43.8], [-6.33, -4.47, 43.66], [-4.52, -3.61, 43.07], [-4.51, -3.61, 41.25], [-5.42, -6.18, 41.17], [-4.51, -3.61, 38.68], [-5.42, -6.18, 38.59], [-5.43, -6.18, 36.76], [-3.61, -5.33, 36.24], [-6.33, -4.47, 36.09], [-4.51, -3.61, 35.5], [-4.51, -3.61, 33.72], [-5.42, -6.22, 33.39]], "relaxed_positions_A": [[-6.36, -0.09, 6.58], [-6.37, -3.16, 6.58], [-4.55, -4.2, 8.15], [-4.55, -1.62, 9.06], [-6.37, -4.2, 10.02], [-6.36, -1.63, 10.93], [-4.55, -2.67, 12.49], [-4.55, -0.61, 12.51], [-6.36, -4.06, 15.53], [-6.36, -1.99, 15.55], [-4.55, -3.03, 17.11], [-4.55, -0.46, 18.0], [-6.36, -3.04, 18.98], [-6.36, -0.46, 19.87], [-4.55, -1.5, 21.43], [-4.55, -4.58, 21.45], [-6.36, -2.89, 24.47], [-6.36, -0.83, 24.49], [-4.55, -1.87, 26.05], [-4.55, -4.45, 26.95], [-6.37, -1.87, 27.93], [-6.37, -4.44, 28.8], [-4.54, -0.34, 30.42], [-4.55, -3.36, 30.35], [-10.0, -5.23, 6.58], [-6.37, 1.98, 6.58], [-4.55, 0.95, 8.15], [-8.18, -6.77, 9.06], [-6.37, 0.94, 10.02], [-6.36, 3.52, 10.93], [-4.55, 2.47, 12.49], [-8.18, -5.75, 12.51], [-6.36, 1.09, 15.53], [-6.36, 3.15, 15.55], [-4.55, 2.11, 17.11], [-8.18, -5.6, 18.0], [-6.36, 2.11, 18.98], [-10.0, -5.61, 19.87], [-8.18, -6.65, 21.43], [-4.55, 0.56, 21.45], [-6.36, 2.25, 24.47], [-6.36, 4.31, 24.49], [-8.18, -7.01, 26.05], [-4.55, 0.7, 26.96], [-6.37, 3.27, 27.94], [-6.37, 0.69, 28.81], [-8.18, -5.52, 30.35], [-4.55, 1.74, 30.42], [-2.73, -0.09, 6.58], [-2.73, -3.16, 6.58], [-8.18, 0.95, 8.15], [-0.91, -1.62, 9.06], [-2.73, -4.2, 10.02], [-2.73, -1.63, 10.93], [-8.18, 2.47, 12.49], [-0.91, -0.61, 12.51], [-2.73, -4.06, 15.53], [-2.73, -1.99, 15.55], [-8.18, 2.11, 17.11], [-0.91, -0.46, 18.0], [-2.73, -3.04, 18.98], [-2.73, -0.46, 19.87], [-0.91, -1.5, 21.43], [-8.18, 0.56, 21.45], [-2.73, -2.89, 24.47], [-2.73, -0.83, 24.49], [-0.91, -1.87, 26.05], [-8.18, 0.71, 26.96], [-2.72, -1.87, 27.94], [-2.73, -4.44, 28.8], [-0.91, -0.31, 30.45], [-8.18, 1.71, 30.45], [-6.36, -5.23, 6.58], [-6.37, -8.31, 6.58], [-4.55, -9.34, 8.15], [-4.55, -6.77, 9.06], [-2.73, 0.94, 10.02], [-6.36, -6.77, 10.93], [-4.55, -7.81, 12.49], [-4.55, -5.75, 12.51], [-2.73, 1.09, 15.53], [-6.36, -7.14, 15.55], [-4.55, -8.18, 17.11], [-4.55, -5.6, 18.0], [-6.36, -8.18, 18.98], [-6.36, -5.61, 19.87], [-4.55, -6.65, 21.43], [-0.91, 0.56, 21.45], [-6.36, -8.03, 24.47], [-6.36, -5.97, 24.49], [-4.55, -7.01, 26.05], [-4.54, -9.59, 26.96], [-6.36, -7.01, 27.93], [-2.72, 0.71, 28.81], [-4.55, -5.43, 30.46], [-4.53, -8.51, 30.39], [-2.73, -5.23, 6.58], [-10.01, -3.16, 6.58], [-8.18, -4.2, 8.15], [-8.18, -1.62, 9.06], [-10.0, -4.2, 10.02], [-2.73, -6.77, 10.93], [-8.18, -2.67, 12.49], [-8.18, -0.61, 12.51], [-10.0, -4.06, 15.53], [-2.73, -7.14, 15.55], [-8.18, -3.03, 17.11], [-8.18, -0.46, 18.0], [-10.0, -3.04, 18.98], [-2.73, -5.61, 19.87], [-8.18, -1.5, 21.43], [-8.18, -4.58, 21.45], [-10.0, -2.89, 24.47], [-2.73, -5.97, 24.49], [-8.18, -1.87, 26.05], [-8.18, -4.43, 26.95], [-2.73, -7.01, 27.93], [-10.0, -4.44, 28.8], [-8.2, -0.37, 30.39], [-8.18, -3.45, 30.46], [-8.14, -5.33, 53.9], [-5.42, 2.38, 53.78], [-5.42, 2.39, 51.97], [-7.24, -7.04, 51.41], [-6.33, 4.1, 51.24], [-8.15, -5.33, 50.68], [-8.15, -5.33, 48.86], [-5.42, 2.39, 48.77], [-8.15, -5.32, 46.28], [-5.42, 2.39, 46.2], [-5.42, 2.39, 44.38], [-7.24, -7.04, 43.79], [-6.33, 4.1, 43.66], [-8.15, -5.33, 43.07], [-8.15, -5.33, 41.25], [-5.42, 2.39, 41.17], [-8.15, -5.32, 38.68], [-5.42, 2.39, 38.59], [-5.42, 2.39, 36.77], [-7.24, -7.04, 36.22], [-6.33, 4.1, 36.08], [-8.15, -5.32, 35.48], [-8.16, -5.32, 33.69], [-5.42, 2.39, 33.44], [-6.32, -0.18, 53.9], [-7.24, -2.76, 53.78], [-7.24, -2.75, 51.97], [-5.42, -1.9, 51.41], [-8.15, -1.04, 51.24], [-6.33, -0.18, 50.68], [-6.33, -0.18, 48.86], [-7.24, -2.75, 48.77], [-6.33, -0.18, 46.28], [-7.24, -2.75, 46.2], [-7.24, -2.75, 44.38], [-5.42, -1.9, 43.79], [-8.15, -1.04, 43.66], [-6.33, -0.18, 43.07], [-6.33, -0.18, 41.25], [-7.24, -2.75, 41.17], [-6.33, -0.18, 38.68], [-7.24, -2.75, 38.59], [-7.24, -2.75, 36.77], [-5.42, -1.9, 36.22], [-8.15, -1.04, 36.07], [-6.33, -0.18, 35.48], [-6.34, -0.17, 33.69], [-7.23, -2.74, 33.44], [-0.87, -1.9, 53.9], [-1.78, -4.47, 53.78], [-1.78, -4.47, 51.97], [-7.24, 1.53, 51.41], [-2.7, -2.76, 51.24], [-0.88, -1.9, 50.68], [-0.88, -1.9, 48.86], [-1.79, -4.47, 48.77], [-0.88, -1.9, 46.28], [-1.79, -4.47, 46.2], [-1.79, -4.47, 44.38], [-7.24, 1.53, 43.79], [-2.7, -2.75, 43.66], [-0.88, -1.9, 43.07], [-0.88, -1.9, 41.25], [-1.79, -4.47, 41.17], [-0.88, -1.9, 38.68], [-1.79, -4.47, 38.59], [-1.78, -4.47, 36.77], [-7.24, 1.53, 36.23], [-2.69, -2.75, 36.08], [-0.87, -1.9, 35.49], [-0.88, -1.9, 33.7], [-1.77, -4.48, 33.43], [-2.69, 1.53, 53.9], [-3.6, -1.04, 53.78], [-3.6, -1.04, 51.97], [-1.79, -0.18, 51.41], [-4.51, 0.67, 51.24], [-2.7, 1.53, 50.68], [-2.69, 1.53, 48.86], [-3.6, -1.04, 48.77], [-2.69, 1.53, 46.28], [-3.6, -1.04, 46.2], [-3.6, -1.04, 44.38], [-1.79, -0.18, 43.79], [-4.51, 0.67, 43.66], [-2.7, 1.53, 43.07], [-2.69, 1.53, 41.25], [-3.6, -1.04, 41.17], [-2.69, 1.53, 38.68], [-3.6, -1.04, 38.59], [-3.6, -1.04, 36.77], [-1.79, -0.18, 36.23], [-4.51, 0.68, 36.07], [-2.69, 1.53, 35.48], [-2.69, 1.52, 33.69], [-3.58, -1.05, 33.42], [-2.69, -7.04, 53.9], [-3.6, -9.62, 53.78], [-3.6, -9.61, 51.97], [-9.06, -3.61, 51.41], [-4.51, -7.9, 51.24], [-2.7, -7.04, 50.68], [-2.69, -7.04, 48.86], [-3.6, -9.61, 48.77], [-2.69, -7.04, 46.28], [-3.6, -9.61, 46.2], [-3.6, -9.61, 44.38], [-9.06, -3.61, 43.79], [-4.51, -7.9, 43.66], [-2.7, -7.04, 43.07], [-2.69, -7.04, 41.25], [-3.6, -9.61, 41.17], [-2.69, -7.04, 38.68], [-3.6, -9.61, 38.59], [-3.6, -9.61, 36.77], [-9.06, -3.61, 36.23], [-4.51, -7.9, 36.07], [-2.69, -7.04, 35.48], [-2.7, -7.04, 33.7], [-3.6, -9.6, 33.42], [-4.51, -3.61, 53.9], [-5.42, -6.19, 53.78], [-5.42, -6.18, 51.97], [-3.61, -5.33, 51.41], [-6.33, -4.47, 51.24], [-4.51, -3.61, 50.68], [-4.51, -3.61, 48.86], [-5.42, -6.18, 48.77], [-4.51, -3.61, 46.28], [-5.42, -6.18, 46.2], [-5.42, -6.18, 44.38], [-3.6, -5.33, 43.79], [-6.33, -4.47, 43.66], [-4.51, -3.61, 43.07], [-4.51, -3.61, 41.25], [-5.42, -6.18, 41.17], [-4.51, -3.61, 38.68], [-5.42, -6.18, 38.59], [-5.42, -6.18, 36.77], [-3.6, -5.33, 36.22], [-6.33, -4.47, 36.08], [-4.51, -3.61, 35.48], [-4.51, -3.62, 33.69], [-5.4, -6.21, 33.44]], "largest_force_eV_per_A": 0.026}, "notes_on_the_results": {"warnings": ["In r²SCAN's narrower gaps the two crystals' bands overlap, so charge that passes between them may make the offsets too small."]}, "run_times": ["structure search with the learned potential PET-MAD and D3 (264 atoms): 530 s on 16 vCPUs (AMD EPYC).", "r²SCAN+rVV10 potentials and edges of a bulk crystal in our DFT code, 2 runs (8 atoms): 8 to 14 s each on 16 vCPUs (AMD EPYC).", "HSE06 band edges of a bulk crystal in our DFT code, 2 runs (8 atoms): 4 to 9 s each on 16 vCPUs (AMD EPYC).", "r²SCAN+rVV10 relaxation of a slab in our DFT code, 3 runs (120 to 264 atoms): 46 to 1,293 s each on 16 vCPUs (AMD EPYC, Intel Xeon).", "r²SCAN+rVV10 single point of a slab in our DFT code (264 atoms): 363 s on 60 vCPUs (Intel Xeon).", "r²SCAN+rVV10 single point of a slab in our DFT code, 2 runs (120 to 144 atoms): 45 to 139 s each on 16 vCPUs (AMD EPYC, Intel Xeon)."]}